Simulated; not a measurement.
{"material": "amorphous Sb₁₅Ge₅Te₅₄.₄Se₂₅.₆", "family": "chalcogenide glasses", "design": {"Ge": 5, "As": 0, "Sb": 15, "Si": 0, "Ga": 0, "chalcogens": {"Te": 68, "Se": 32}}, "nominal_atomic_percent": {"Sb": 15, "Ge": 5, "Te": 54.4, "Se": 25.6}, "method": "One small cell of this glass, which a learned potential quenched from the melt. r²SCAN-D3 in the DFT code relaxed the atoms without spin, in a cell whose volume the potential had set, and HSE06 was run on the result. A gap lies between a cell's highest filled and lowest empty levels at Γ. The gap without tail states leaves about four orbitals per hundred atoms out of each band. The formation energy is from the elements' crystals, with no correction. The quench is many orders of magnitude faster than any real melt's, and the glass has no hydrogen or pores, so a deposited film may be denser or lighter. This composition may crystallise or unmix when it is really melted. In tests r²SCAN-D3 lowered the potential's resting cells by 20 to 75 meV/atom, so the potential's structures are approximate.", "check_against_measurements": "None of these values has been checked against measurements.", "atoms_in_the_cell": {"Ge": 4, "Sb": 12, "Se": 21, "Te": 44}, "shows_crystalline_order": false, "formation_energy_ev_per_atom": -0.01, "r2scan_gap_ev": 0.347, "r2scan_gap_without_tail_states_ev": 0.991, "hse06_gap_ev": 0.518, "hse06_gap_without_tail_states_ev": 1.321, "relaxation": {"converged": true, "steps": 39, "energy_change_ev": -3.562, "largest_force_left_ev_per_angstrom": 0.05}, "structure_from_the_learned_potential": {"cubic_cell_side_angstrom": 14.011, "positions_angstrom": {"Ge": [[9.75, 4.566, 2.889], [11.222, 2.522, 10.929], [4.482, 8.82, 11.606], [11.533, 9.096, 6.573]], "Sb": [[8.722, 7.646, 4.947], [13.853, 0.619, 3.285], [9.59, 6.085, 11.862], [6.099, 10.699, 3.58], [3.111, 1.234, 5.246], [0.629, 10.895, 4.653], [12.634, 13.349, 10.88], [8.887, 13.399, 9.881], [0.142, 4.289, 12.55], [9.688, 8.678, 0.315], [6.583, 2.347, 3.869], [3.239, 6.104, 0.122]], "Se": [[1.148, 6.718, 12.732], [4.373, 8.475, 13.941], [10.749, 8.417, 11.968], [12.626, 1.422, 12.53], [7.41, 4.624, 2.536], [1.217, 13.814, 9.901], [6.684, 8.283, 6.88], [12.107, 4.663, 10.482], [4.059, 2.69, 3.317], [7.287, 8.484, 2.878], [9.289, 11.062, 8.694], [2.121, 3.191, 11.227], [6.203, 14.007, 5.37], [8.112, 6.625, 13.936], [2.181, 13.51, 3.485], [10.001, 9.927, 4.983], [13.617, 8.617, 5.586], [0.749, 10.139, 11.215], [10.682, 6.712, 3.204], [10.927, 3.742, 0.95], [10.162, 12.688, 11.986]], "Te": [[1.693, 10.73, 1.045], [6.662, 0.198, 0.994], [0.769, 5.574, 8.272], [11.797, 11.531, 0.768], [10.505, 3.143, 4.954], [13.306, 9.278, 1.587], [3.763, 6.824, 10.073], [0.463, 2.314, 5.455], [1.191, 3.265, 1.17], [8.674, 13.601, 5.905], [1.954, 11.726, 7.037], [6.24, 10.7, 6.442], [9.687, 0.813, 3.588], [6.982, 9.22, 10.799], [6.494, 4.32, 6.232], [12.447, 12.671, 4.835], [0.565, 8.465, 9.16], [7.7, 6.701, 9.821], [10.668, 6.826, 7.652], [13.382, 5.077, 2.231], [5.231, 2.337, 9.686], [1.237, 7.073, 2.806], [2.885, 9.219, 7.777], [5.013, 13.732, 8.745], [7.688, 3.097, 8.593], [3.608, 9.192, 3.563], [0.217, 12.866, 0.022], [3.003, 0.553, 13.65], [6.175, 12.567, 10.957], [2.512, 5.629, 5.165], [11.409, 0.984, 8.777], [4.83, 6.718, 4.138], [5.215, 2.283, 13.596], [7.765, 10.651, 13.668], [4.39, 12.395, 0.676], [8.614, 12.125, 1.941], [0.996, 2.232, 9.138], [8.674, 2.579, 11.707], [3.153, 11.042, 11.123], [3.906, 4.058, 7.281], [12.659, 5.241, 6.533], [9.274, 1.784, 0.374], [4.935, 5.112, 11.963], [11.797, 10.811, 8.549]]}}, "structure_relaxed_by_dft": {"cubic_cell_side_angstrom": 14.011, "positions_angstrom": {"Ge": [[9.534, 4.674, 2.747], [11.173, 2.33, 11.116], [4.577, 9.069, 11.434], [11.516, 8.977, 6.644]], "Sb": [[8.788, 7.555, 4.678], [13.513, 0.65, 3.652], [9.198, 6.157, 11.533], [6.144, 10.833, 3.272], [3.093, 1.085, 5.163], [0.496, 10.889, 4.59], [13.15, 13.132, 11.205], [9.003, 13.218, 10.167], [0.079, 4.084, 13.045], [9.707, 8.495, 0.287], [6.626, 2.129, 3.7], [3.683, 6.048, 13.887]], "Se": [[1.386, 6.393, 12.719], [4.315, 8.576, 13.763], [10.97, 7.962, 12.102], [12.725, 1.259, 12.654], [7.218, 4.548, 2.383], [1.124, 13.777, 9.612], [6.464, 8.081, 6.476], [11.868, 4.446, 10.624], [4.134, 2.674, 3.356], [7.275, 8.55, 2.693], [9.363, 11.276, 8.451], [2.044, 3.052, 11.586], [6.074, 13.855, 5.458], [7.751, 7.024, 13.54], [1.828, 13.547, 3.34], [9.893, 9.837, 5.119], [13.488, 8.54, 5.412], [0.726, 9.606, 10.845], [10.581, 6.796, 2.714], [10.942, 3.519, 1.19], [10.228, 12.096, 12.231]], "Te": [[13.983, 8.524, 0.488], [6.597, 0.439, 1.045], [0.539, 5.915, 8.984], [12.68, 12.748, 1.047], [10.031, 3.835, 5.224], [12.428, 10.217, 2.176], [3.979, 7.075, 9.893], [0.691, 2.414, 5.712], [1.232, 3.009, 1.427], [8.599, 13.594, 5.966], [1.859, 11.706, 7.017], [6.188, 10.585, 6.22], [9.989, 1.203, 4.223], [6.936, 9.968, 10.534], [6.629, 4.224, 6.138], [12.496, 12.656, 5.413], [0.796, 8.737, 8.472], [7.915, 7.614, 9.349], [10.721, 6.644, 7.613], [13.508, 4.908, 2.532], [5.262, 2.077, 9.396], [1.164, 7.11, 2.548], [3.485, 9.514, 7.286], [5.518, 13.415, 8.773], [7.618, 3.213, 8.568], [3.573, 9.302, 3.402], [0.943, 12.225, 13.427], [2.959, 0.681, 13.486], [5.494, 12.736, 11.486], [2.736, 6.039, 5.581], [11.24, 0.651, 9.1], [4.839, 6.954, 4.031], [5.19, 2.515, 13.705], [8.216, 11.162, 13.58], [4.347, 12.662, 0.967], [8.754, 12.238, 2.127], [1.073, 2.289, 9.324], [8.679, 2.284, 12.017], [3.016, 11.148, 11.042], [3.948, 3.908, 7.098], [12.994, 5.242, 6.812], [9.479, 1.487, 0.535], [5.19, 5.261, 11.578], [11.813, 10.554, 8.725]]}}, "run_times": ["a learned potential's quench at 0.5 K/ps in LAMMPS, 4 melts to a run, 4 runs (399 to 401 atoms): 4,050 to 5,457 s each on 4 vCPUs (AMD EPYC, Intel Xeon).", "a learned potential's quench of 6 small cells in LAMMPS (79 atoms): 247 s on 4 vCPUs (AMD EPYC).", "r²SCAN-D3 relaxation, 6 runs (79 to 81 atoms): 224 to 988 s each on 16 vCPUs (AMD EPYC, Intel Xeon).", "r²SCAN-D3 single point, 6 runs (79 to 81 atoms): 9 to 31 s each on 16 vCPUs (AMD EPYC, Intel Xeon).", "HSE06 single point, 6 runs (79 to 81 atoms): 36 to 56 s each on 16 vCPUs (AMD EPYC, Intel Xeon)."]}